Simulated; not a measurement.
{"series": "The 180° wall on (31-40), an IDB* with a kink every 3½ cells, whose step moves those kinks, in bulk BN that is strained across its polar axis", "what_changes": "the biaxial strain", "about": "These values are gathered from the members' own records, and the series may have further members that aren't given here. A pair of members is compared in the methods that have both. The methods disagree on it if two put it in opposite orders, each by more than any stated margin, and it's otherwise too close to tell if one is within that margin. Signs are counted likewise. A percentage is null where the mean size is within the margin. Agreement between methods doesn't show that they're right.", "quantities": [{"quantity": "the wall's energy, in mJ/m²", "methods_and_checks": ["Plane-wave PAW DFT at 0 K in the DFT code. r²SCAN+rVV10, r²SCAN and PBEsol each have their own structures, and the LDA and HSE06 are single points on the first's, scaled to their own lattices. No directly measured wall energy was found to check these against."], "members": [{"member": "−4%", "r²SCAN+rVV10": 1086.0, "r²SCAN": 1055.7, "PBEsol": 1084.9, "LDA": 1148.4, "HSE06": 1087.9}, {"member": "−2%", "r²SCAN+rVV10": 1003.0, "r²SCAN": 974.7, "PBEsol": 996.6, "LDA": 1054.5, "HSE06": 1000.0}, {"member": "0%", "r²SCAN+rVV10": 921.2, "r²SCAN": 895.3, "PBEsol": 910.1, "LDA": 964.3, "HSE06": 912.5}, {"member": "+2%", "r²SCAN+rVV10": 842.2, "r²SCAN": 818.2, "PBEsol": 827.2, "LDA": 877.5, "HSE06": 829.4}, {"member": "+4%", "r²SCAN+rVV10": 766.0, "r²SCAN": 743.6, "PBEsol": 748.4, "LDA": 794.9, "HSE06": 750.8}], "agreement": {"margin": 2.0, "all methods": {"on_each_member's_sign": {"agree": 5, "disagree": 0}, "on_each_pair's_order": {"agree": 10, "disagree": 0}}, "r²SCAN against r²SCAN+rVV10": {"on_each_member's_sign": {"agree": 5, "disagree": 0}, "on_each_pair's_order": {"agree": 10, "disagree": 0}, "mean_difference": -26.2, "mean_absolute_difference_as_percent_of_the_mean_size": 2.8, "mean_absolute_difference_in_changes_between_members_as_percent_of_their_mean_size": 2.5}, "PBEsol against r²SCAN+rVV10": {"on_each_member's_sign": {"agree": 5, "disagree": 0}, "on_each_pair's_order": {"agree": 10, "disagree": 0}, "mean_difference": -10.2, "mean_absolute_difference_as_percent_of_the_mean_size": 1.1, "mean_absolute_difference_in_changes_between_members_as_percent_of_their_mean_size": 5.2}, "LDA against r²SCAN+rVV10": {"on_each_member's_sign": {"agree": 5, "disagree": 0}, "on_each_pair's_order": {"agree": 10, "disagree": 0}, "mean_difference": 44.2, "mean_absolute_difference_as_percent_of_the_mean_size": 4.8, "mean_absolute_difference_in_changes_between_members_as_percent_of_their_mean_size": 10.4}, "HSE06 against r²SCAN+rVV10": {"on_each_member's_sign": {"agree": 5, "disagree": 0}, "on_each_pair's_order": {"agree": 10, "disagree": 0}, "mean_difference": -7.56, "mean_absolute_difference_as_percent_of_the_mean_size": 0.9, "mean_absolute_difference_in_changes_between_members_as_percent_of_their_mean_size": 5.5}}}, {"quantity": "the barrier to one step of the whole wall, in mJ/m²", "methods_and_checks": ["Plane-wave PAW DFT at 0 K in the DFT code. r²SCAN+rVV10, r²SCAN and PBEsol each have their own structures, and the LDA and HSE06 are single points on the first's, scaled to their own lattices. These barriers are for a periodic cell, and none has been checked against a measurement. In AlN eight defects' effects on one changed by 100% of their mean size, on average, in a cell of twice the area."], "members": [{"member": "−4%", "note": "In r²SCAN+rVV10: The band didn't fully converge, and the largest force at its top is 0.03 eV/Å. In PBEsol: The band didn't fully converge, and the largest force at its top is 0.03 eV/Å.", "r²SCAN+rVV10": 509.2, "r²SCAN": 510.9, "PBEsol": 512.3, "LDA": 538.5, "HSE06": 540.0}, {"member": "−2%", "r²SCAN+rVV10": 485.6, "r²SCAN": 484.3, "PBEsol": 478.7, "LDA": 506.2, "HSE06": 511.6}, {"member": "0%", "r²SCAN+rVV10": 463.0, "r²SCAN": 462.3, "PBEsol": 457.7, "LDA": 475.0, "HSE06": 486.0}, {"member": "+2%", "note": "In PBEsol: The band didn't fully converge, and the largest force at its top is 0.03 eV/Å.", "r²SCAN+rVV10": 450.8, "r²SCAN": 450.9, "PBEsol": 436.5, "LDA": 455.5, "HSE06": 470.0}, {"member": "+4%", "note": "In PBEsol: The band didn't fully converge, and the largest force at its top is 0.02 eV/Å.", "r²SCAN+rVV10": 443.9, "r²SCAN": 444.5, "PBEsol": 424.2, "LDA": 442.0, "HSE06": 460.6}], "agreement": {"margin": 2.0, "all methods": {"on_each_member's_sign": {"agree": 5, "disagree": 0}, "on_each_pair's_order": {"agree": 10, "disagree": 0}}, "r²SCAN against r²SCAN+rVV10": {"on_each_member's_sign": {"agree": 5, "disagree": 0}, "on_each_pair's_order": {"agree": 10, "disagree": 0}, "mean_difference": 0.08, "mean_absolute_difference_as_percent_of_the_mean_size": 0.2, "mean_absolute_difference_in_changes_between_members_as_percent_of_their_mean_size": 4.4}, "PBEsol against r²SCAN+rVV10": {"on_each_member's_sign": {"agree": 5, "disagree": 0}, "on_each_pair's_order": {"agree": 10, "disagree": 0}, "mean_difference": -8.62, "mean_absolute_difference_as_percent_of_the_mean_size": 2.1, "mean_absolute_difference_in_changes_between_members_as_percent_of_their_mean_size": 33.0}, "LDA against r²SCAN+rVV10": {"on_each_member's_sign": {"agree": 5, "disagree": 0}, "on_each_pair's_order": {"agree": 10, "disagree": 0}, "mean_difference": 12.9, "mean_absolute_difference_as_percent_of_the_mean_size": 2.9, "mean_absolute_difference_in_changes_between_members_as_percent_of_their_mean_size": 47.3}, "HSE06 against r²SCAN+rVV10": {"on_each_member's_sign": {"agree": 5, "disagree": 0}, "on_each_pair's_order": {"agree": 10, "disagree": 0}, "mean_difference": 23.1, "mean_absolute_difference_as_percent_of_the_mean_size": 4.9, "mean_absolute_difference_in_changes_between_members_as_percent_of_their_mean_size": 21.2}}}]}